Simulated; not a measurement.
{"material": "Fm-3m TaC(100) on P4mm PbTiO₃(100)", "family": "metals on semiconductors and insulators", "design": {"substrate": "PbTiO3", "film": "TaC", "fit": 1}, "method": "One abrupt interface between two stoichiometric slabs in vacuum, at 0 K, with the film strained to the substrate. Indices are on the axes of each space group's standard setting. Each crystal was relaxed beforehand in r²SCAN+rVV10 in VASP. The learned potential PET-MAD ranked its faces and endings, and with D3 chose the arrangement, and but for magnetic metals and some other magnets set the film's thinning and inner displacements and each slab's far face, which DFT holds as they are. r²SCAN+rVV10 in our DFT code (PAW, 480 eV, dipole correction) relaxed up to 6 Å on each side of the interface, and the same atoms of each slab alone, for up to three pairs of endings. The values are those of the pair with the highest work of separation less the cost of its two cuts, which is the potential's less what the bare slabs gain in DFT. Band edges are those of the unstrained bulk crystals in HSE06, plus any spin–orbit shift from r²SCAN in VASP, lined up by the atoms' potentials in each slab's middle, and followed to the interface along any field there.", "check_against_measurements": {"summary": "The barriers were compared with published measurements on 249 pairs, whatever face was measured and with a pair's two barriers related by its measured gap, and were 0.45 eV off for electrons and 0.53 for holes (root mean square), with the largest misses on wide gaps. Their differences between two substrates under one metal beat predicting none, though for electrons only narrowly without the gaps of over 5 eV, but those between two metals on one substrate didn't: they were 0.44 eV off against 0.38, though 70% of those measured at 0.2 eV or more had the right sign. The works were compared with those of 62 pairs, mostly from liquid drops on ceramics or glass and then raised by 28% (the median by which the solid metals' calculated surface energies exceed their liquids' measured surface tensions), and were 0.76 J/m² too high on average, most of all on nitrides, SiC and diamond, and their differences were worse than predicting none (1.04 against 0.54 J/m²). The dipole is unchecked. Where two metals' barriers were calculated to differ by 0.65 eV or more, the measured difference was typically a third of that, so a ranking of metals is the calculation's, and may not hold in real contacts. The 25 electron barriers that were calculated at 0.6 eV or less, with 1.5 eV or more for holes, were 0.5 eV too low on average. About a fifth of the library was added after this comparison: most of its magnets, ordered alloys and semimetals, every crystal of over 24 atoms, and those with Pr, Nd or a noble gas. Eleven electron barriers with those metals, seven of them Cr's, were then 0.77 eV off, or 0.43 without Cr on BN, which was 2.2 eV too low. Three more were stopped unfinished.", "properties": {"electron barrier": {"bar": "missed, with an error in a change of substrate of 0.63 eV, against a bar of 0.40 and 1.31 for predicting no change", "least_change_taken_as_resolved": "0.65 eV"}, "hole barrier": {"bar": "missed, with an error in a change of substrate of 0.80 eV, against a bar of 0.40 and 1.71 for predicting no change", "least_change_taken_as_resolved": "0.8 eV"}}, "failed": {"a barrier's change between two metals on one substrate": "an error of 0.44 eV, against a bar of 0.40 and 0.38 for predicting no change", "work of separation": "an error in a change of 1.04 J/m², against a bar of 0.45 and 0.54 for predicting no change"}}, "warnings": ["Nothing tests how far the two crystals would react in time, or whether this interface could be grown. Other faces, endings or oxygen contents can give very different values."], "caution": "Some of these results are doubtful; see the notes after them.", "substrate": {"formula": "PbTiO3", "space_group": "P4mm", "lattice_lengths_A": [3.895, 3.895, 4.133], "face": "(100)", "cells_in_the_ending": 1, "outer_planes_before_relaxing": "TiO₂, PbO at 1.9 Å", "on_the_relaxed_bare_face": "each element's outermost atom lies at a depth of 0.0 Å for O, 0.2 Å for Ti and 1.8 Å for Pb", "hse06_gap_eV": 2.86, "r2scan_rvv10_gap_without_spin_orbit_coupling_eV": 2.0, "spin_orbit_coupling_included": true, "bare_ionisation_energy_eV": 6.13, "bare_electron_affinity_eV": 3.28}, "film": {"formula": "TaC", "space_group": "Fm-3m", "lattice_lengths_A": [4.455, 4.455, 4.455], "face": "(100)", "cells_in_the_ending": 1, "outer_planes_before_relaxing": "TaC, TaC at 2.2 Å", "on_the_relaxed_bare_face": "each element's outermost atom lies at a depth of 0.0 Å for C and 0.2 Å for Ta", "note": "The lattice lengths are the unstrained crystal's, and the bare levels the strained film's.", "bare_work_function_eV": 3.65}, "fit": "8 cells of TaC(100) on 5 of PbTiO₃(100), with [010] along [02-1], in 80.5 Å² and 221 atoms; the film is strained by +3.7% and −2.2% in the plane and +0.0% along its normal", "values": {"electron_barrier_eV": 0.28, "hole_barrier_eV": 2.57, "work_of_separation_J_per_m2": 1.6, "shortest_distance_across_A": 2.07, "interface_dipole_eV": 0.09}, "standard_errors": {"electron_barrier_eV": 0.2, "hole_barrier_eV": 0.2, "interface_dipole_eV": 0.2}, "definitions": {"electron_barrier_eV": "The substrate's conduction edge less the Fermi level.", "hole_barrier_eV": "The Fermi level less the substrate's valence edge.", "work_of_separation_J_per_m2": "The energy to part the interface into two relaxed slabs, with the film still strained.", "shortest_distance_across_A": "The shortest distance between an atom of the substrate and one of the film.", "interface_dipole_eV": "How far joining raises the film's levels against the substrate's, from where a common vacuum level puts them.", "standard_errors": "Rough allowances for tied endings, a field in a slab, charge in r²SCAN's bands or a semimetal's gap on the k-mesh. They aren't statistical, and leave out the method's own error."}, "search": ["the learned potential PET-MAD, with D3's dispersion, relaxed 32 placings of 2 pairs of endings, and has a work of separation of 1.53 J/m² for this one", "PbTiO₃ ends, before relaxing and in one cell of its face, in TiO₂, PbO at 1.9 Å", "TaC ends, before relaxing and in one cell of its face, in TaC, TaC at 2.2 Å"], "other_endings": ["in the same DFT with PbTiO₃ ending in PbO, TiO₂ at 1.9 Å, which ranks 0.94 J/m² behind: electron barrier 0.46 eV, hole barrier 2.40 eV, dipole +0.91 eV and work of separation 0.67 J/m², with a bare ionisation energy of 5.13 eV for PbTiO₃ and Ta–O nearest across (its joined cell's furthest atom, of O, moved 0.78 Å; less sure, for charge in r²SCAN's own bands and the start of a reaction or of mixing)"], "bonding": "shortest distance across 2.07 Å (Ta–O, the film's atom first); contacts within 1.17 times their covalent radii and 0.7 Å of both atoms' shortest: Ta–O 9.9 per nm² at 2.07–2.21 Å, C–Ti 5.0 per nm² at 2.09–2.74 Å", "structure": {"cell_A": [[-7.791, 4.133, 0.0], [-3.895, -8.266, 0.0], [0.0, 0.0, 44.8]], "symbols": "Pb O Ti O O Pb O Ti O O Pb O Ti O O Pb O Ti O O Pb O Ti O O Pb O Ti O O Pb O Ti O O Pb O Ti O O Pb O Ti O O Pb O Ti O O Pb O Ti O O Pb O Ti O O Pb O Ti O O Pb O Ti O O Pb O Ti O O Pb O Ti O O Pb O Ti O O Pb O Ti O O Pb O Ti O O Pb O Ti O O Pb O Ti O O Pb O Ti O O Pb O Ti O O Pb O Ti O O Pb O Ti O O Ta C Ta C Ta C Ta C Ta C Ta C Ta C Ta C Ta C Ta C Ta C Ta C Ta C Ta C Ta C Ta C Ta C Ta C Ta C Ta C Ta C Ta C Ta C Ta C Ta C Ta C Ta C Ta C Ta C Ta C Ta C Ta C Ta C Ta C Ta C Ta C Ta C Ta C Ta C Ta C Ta C Ta C Ta C Ta C Ta C Ta C Ta C Ta C", "substrate_atoms": 125, "positions_from_the_learned_potential_A": [[-7.78, -4.31, 6.93], [-5.85, -1.55, 6.92], [-5.84, -1.92, 8.76], [-5.85, -3.69, 8.78], [-7.79, -1.55, 8.8], [-7.78, -4.15, 10.79], [-5.85, -1.57, 10.77], [-5.84, -1.9, 12.7], [-5.84, -3.69, 12.7], [-7.79, -1.59, 12.7], [-7.79, -4.12, 14.65], [-5.84, -1.59, 14.65], [-5.84, -1.9, 16.6], [-5.84, -3.69, 16.6], [-7.79, -1.59, 16.6], [-7.79, -4.12, 18.55], [-5.84, -1.59, 18.55], [-5.85, -2.01, 20.46], [-5.82, -3.79, 20.38], [-7.73, -1.58, 20.47], [-8.0, -3.99, 23.23], [-5.74, -2.16, 22.48], [-5.69, -1.79, 24.28], [-6.09, -4.22, 24.65], [-7.52, -1.62, 24.64], [-7.78, -0.17, 6.93], [-5.85, 2.58, 6.92], [-5.84, 2.21, 8.76], [-5.85, 0.44, 8.78], [-7.79, 2.58, 8.8], [-7.78, -0.01, 10.79], [-5.85, 2.56, 10.77], [-5.84, 2.23, 12.7], [-5.84, 0.44, 12.7], [-7.79, 2.54, 12.7], [-7.79, 0.02, 14.65], [-5.84, 2.54, 14.65], [-5.84, 2.23, 16.6], [-5.84, 0.44, 16.6], [-7.79, 2.54, 16.6], [-7.79, 0.02, 18.55], [-5.84, 2.54, 18.55], [-5.79, 2.31, 20.47], [-5.86, 0.5, 20.57], [-7.82, 2.6, 20.49], [-7.81, 0.26, 22.05], [-6.08, 2.54, 22.5], [-6.21, 1.75, 24.21], [-5.9, 0.09, 23.67], [-8.04, 1.84, 24.63], [-3.89, -4.31, 6.93], [-1.95, -1.55, 6.92], [-1.94, -1.92, 8.76], [-1.95, -3.69, 8.78], [-3.9, -1.55, 8.8], [-3.89, -4.15, 10.79], [-1.95, -1.57, 10.77], [-1.95, -1.9, 12.7], [-1.95, -3.69, 12.7], [-3.9, -1.59, 12.7], [-3.9, -4.12, 14.65], [-1.95, -1.59, 14.65], [-1.95, -1.9, 16.6], [-1.95, -3.69, 16.6], [-3.9, -1.59, 16.6], [-3.9, -4.12, 18.55], [-1.95, -1.59, 18.55], [-1.96, -1.79, 20.46], [-1.95, -3.61, 20.46], [-3.92, -1.56, 20.5], [-3.79, -3.89, 22.25], [-1.98, -1.5, 22.5], [-2.1, -1.62, 24.58], [-2.71, -3.49, 24.59], [-3.94, -0.98, 24.62], [-3.89, -0.17, 6.93], [-5.85, -5.68, 6.92], [-5.84, -6.05, 8.76], [-1.95, 0.44, 8.78], [-7.79, -5.69, 8.8], [-3.89, -0.01, 10.79], [-5.85, -5.71, 10.77], [-5.84, -6.04, 12.7], [-1.95, 0.44, 12.7], [-7.79, -5.72, 12.7], [-3.9, 0.02, 14.65], [-5.84, -5.72, 14.65], [-5.84, -6.04, 16.6], [-1.95, 0.44, 16.6], [-7.79, -5.72, 16.6], [-3.9, 0.02, 18.55], [-5.84, -5.72, 18.55], [-5.88, -5.97, 20.5], [-1.94, 0.47, 20.47], [-7.82, -5.77, 20.49], [-3.79, 0.22, 22.31], [-6.06, -5.94, 22.5], [-5.4, -5.96, 24.26], [-1.48, 0.38, 24.62], [-8.62, -5.62, 24.76], [-7.78, 3.96, 6.93], [-9.74, -1.55, 6.92], [-9.73, -1.92, 8.76], [-9.74, -3.69, 8.78], [-3.9, -5.69, 8.8], [-7.78, 4.12, 10.79], [-9.74, -1.57, 10.77], [-9.74, -1.9, 12.7], [-9.74, -3.69, 12.7], [-3.9, -5.72, 12.7], [-3.9, -8.25, 14.65], [-9.74, -1.59, 14.65], [-9.74, -1.9, 16.6], [-9.74, -3.69, 16.6], [-3.9, -5.72, 16.6], [-3.9, -8.25, 18.55], [-9.74, -1.59, 18.55], [-9.71, -1.91, 20.51], [-9.73, -3.67, 20.56], [-3.87, -5.76, 20.62], [-3.91, -8.14, 22.34], [-9.45, -1.41, 22.46], [-9.58, -1.22, 24.41], [-9.81, -2.95, 24.78], [-3.76, -5.64, 23.8], [-2.22, -1.54, 37.67], [-4.17, -0.51, 37.88], [-3.2, -3.61, 35.54], [-2.23, -1.54, 35.61], [-2.23, -1.55, 33.37], [-8.07, 1.55, 33.37], [-3.21, -3.61, 31.1], [-2.23, -1.55, 31.15], [-2.24, -1.57, 28.91], [-3.23, -3.61, 28.87], [-3.2, -3.67, 26.71], [-2.2, -1.57, 26.68], [-6.12, 0.52, 37.67], [-8.07, 1.55, 37.88], [-7.1, -1.55, 35.54], [-6.12, 0.52, 35.61], [-6.13, 0.52, 33.37], [-4.18, -0.51, 33.37], [-7.09, -1.53, 31.13], [-6.12, 0.52, 31.15], [-6.12, 0.51, 28.91], [-7.11, -1.53, 28.93], [-7.2, -1.56, 26.78], [-6.09, 0.56, 26.56], [-7.09, 3.62, 37.67], [-1.25, 0.52, 37.88], [-8.07, 1.55, 35.54], [-7.1, 3.62, 35.61], [-7.1, 3.62, 33.37], [-5.15, 2.59, 33.37], [-8.08, 1.55, 31.12], [-7.1, 3.62, 31.19], [-7.09, 3.6, 29.0], [-8.08, 1.54, 28.92], [-7.96, 1.62, 26.78], [-7.07, 3.58, 26.73], [-4.17, -5.68, 37.67], [-6.12, -4.64, 37.88], [-1.26, 0.52, 35.54], [-4.18, -5.68, 35.61], [-4.18, -5.68, 33.37], [-10.02, -2.58, 33.37], [-1.26, 0.52, 31.12], [-4.18, -5.68, 31.15], [-4.18, -5.67, 28.91], [-1.25, 0.5, 28.92], [-1.26, 0.56, 26.76], [-4.2, -5.7, 26.57], [-3.2, 1.56, 37.67], [-5.15, 2.59, 37.88], [-4.18, -0.51, 35.54], [-3.2, 1.56, 35.61], [-3.2, 1.55, 33.37], [-1.26, 0.52, 33.37], [-4.18, -0.51, 31.1], [-3.2, 1.55, 31.18], [-3.16, 1.58, 28.98], [-4.17, -0.49, 28.89], [-4.19, -0.48, 26.75], [-3.15, 1.57, 26.7], [-8.07, -3.61, 37.67], [-10.02, -2.58, 37.88], [-5.15, 2.59, 35.54], [-8.07, -3.61, 35.61], [-8.07, -3.61, 33.37], [-6.13, -4.65, 33.37], [-5.15, 2.57, 31.14], [-8.07, -3.61, 31.21], [-8.06, -3.6, 29.04], [-5.13, 2.59, 28.96], [-5.03, 2.63, 26.82], [-8.06, -3.61, 26.8], [-9.04, -0.51, 37.67], [-3.2, -3.61, 37.88], [-10.02, -2.58, 35.54], [-9.05, -0.51, 35.61], [-9.05, -0.51, 33.37], [-7.1, -1.55, 33.37], [-10.03, -2.57, 31.14], [-9.05, -0.51, 31.15], [-9.08, -0.53, 28.91], [-10.03, -2.59, 28.96], [-10.06, -2.74, 26.81], [-9.1, -0.58, 26.63], [-5.15, -2.58, 37.67], [-7.09, -1.55, 37.88], [-6.12, -4.65, 35.54], [-5.15, -2.58, 35.61], [-5.15, -2.58, 33.37], [-3.2, -3.61, 33.37], [-6.12, -4.65, 31.13], [-5.15, -2.57, 31.14], [-5.16, -2.56, 28.9], [-6.12, -4.62, 28.93], [-6.11, -4.53, 26.77], [-5.17, -2.51, 26.57]], "relaxed_positions_A": [[-7.78, -4.31, 6.93], [-5.85, -1.55, 6.92], [-5.84, -1.92, 8.76], [-5.85, -3.69, 8.78], [-7.79, -1.55, 8.8], [-7.78, -4.15, 10.79], [-5.85, -1.57, 10.77], [-5.84, -1.9, 12.7], [-5.84, -3.69, 12.7], [-7.79, -1.59, 12.7], [-7.79, -4.12, 14.65], [-5.84, -1.59, 14.65], [-5.84, -1.9, 16.6], [-5.84, -3.69, 16.6], [-7.79, -1.59, 16.6], [-7.79, -4.12, 18.55], [-5.84, -1.59, 18.55], [-5.85, -2.0, 20.46], [-5.81, -3.78, 20.41], [-7.73, -1.57, 20.48], [-7.97, -3.97, 23.32], [-5.73, -2.15, 22.53], [-5.69, -1.66, 24.27], [-6.12, -4.39, 24.72], [-7.51, -1.65, 24.67], [-7.78, -0.17, 6.93], [-5.85, 2.58, 6.92], [-5.84, 2.21, 8.76], [-5.85, 0.44, 8.78], [-7.79, 2.58, 8.8], [-7.78, -0.01, 10.79], [-5.85, 2.56, 10.77], [-5.84, 2.23, 12.7], [-5.84, 0.44, 12.7], [-7.79, 2.54, 12.7], [-7.79, 0.02, 14.65], [-5.84, 2.54, 14.65], [-5.84, 2.23, 16.6], [-5.84, 0.44, 16.6], [-7.79, 2.54, 16.6], [-7.79, 0.02, 18.55], [-5.84, 2.54, 18.55], [-5.79, 2.32, 20.47], [-5.86, 0.5, 20.6], [-7.82, 2.58, 20.48], [-7.84, 0.28, 22.06], [-6.08, 2.59, 22.5], [-6.24, 1.81, 24.17], [-5.9, 0.14, 23.68], [-8.05, 1.79, 24.68], [-3.89, -4.31, 6.93], [-1.95, -1.55, 6.92], [-1.94, -1.92, 8.76], [-1.95, -3.69, 8.78], [-3.9, -1.55, 8.8], [-3.89, -4.15, 10.79], [-1.95, -1.57, 10.77], [-1.95, -1.9, 12.7], [-1.95, -3.69, 12.7], [-3.9, -1.59, 12.7], [-3.9, -4.12, 14.65], [-1.95, -1.59, 14.65], [-1.95, -1.9, 16.6], [-1.95, -3.69, 16.6], [-3.9, -1.59, 16.6], [-3.9, -4.12, 18.55], [-1.95, -1.59, 18.55], [-1.96, -1.8, 20.48], [-1.95, -3.63, 20.47], [-3.93, -1.56, 20.5], [-3.8, -3.89, 22.3], [-1.99, -1.54, 22.51], [-2.09, -1.63, 24.65], [-2.71, -3.53, 24.63], [-3.92, -0.98, 24.66], [-3.89, -0.17, 6.93], [-5.85, -5.68, 6.92], [-5.84, -6.05, 8.76], [-1.95, 0.44, 8.78], [-7.79, -5.69, 8.8], [-3.89, -0.01, 10.79], [-5.85, -5.71, 10.77], [-5.84, -6.04, 12.7], [-1.95, 0.44, 12.7], [-7.79, -5.72, 12.7], [-3.9, 0.02, 14.65], [-5.84, -5.72, 14.65], [-5.84, -6.04, 16.6], [-1.95, 0.44, 16.6], [-7.79, -5.72, 16.6], [-3.9, 0.02, 18.55], [-5.84, -5.72, 18.55], [-5.87, -5.96, 20.5], [-1.94, 0.46, 20.47], [-7.81, -5.77, 20.48], [-3.76, 0.21, 22.29], [-6.07, -5.98, 22.52], [-5.4, -6.06, 24.26], [-1.44, 0.31, 24.66], [-8.66, -5.65, 24.8], [-7.78, 3.96, 6.93], [-9.74, -1.55, 6.92], [-9.73, -1.92, 8.76], [-9.74, -3.69, 8.78], [-3.9, -5.69, 8.8], [-7.78, 4.12, 10.79], [-9.74, -1.57, 10.77], [-9.74, -1.9, 12.7], [-9.74, -3.69, 12.7], [-3.9, -5.72, 12.7], [-3.9, -8.25, 14.65], [-9.74, -1.59, 14.65], [-9.74, -1.9, 16.6], [-9.74, -3.69, 16.6], [-3.9, -5.72, 16.6], [-3.9, -8.25, 18.55], [-9.74, -1.59, 18.55], [-9.71, -1.91, 20.52], [-9.74, -3.68, 20.55], [-3.87, -5.76, 20.62], [-3.93, -8.1, 22.3], [-9.44, -1.41, 22.49], [-9.6, -1.24, 24.41], [-9.8, -2.97, 24.8], [-3.77, -5.69, 23.81], [-2.18, -1.61, 37.75], [-4.13, -0.58, 37.96], [-3.16, -3.68, 35.62], [-2.19, -1.61, 35.69], [-2.19, -1.62, 33.45], [-8.03, 1.48, 33.45], [-3.18, -3.71, 31.18], [-2.19, -1.61, 31.22], [-2.2, -1.68, 28.94], [-3.17, -3.68, 28.96], [-3.14, -3.7, 26.75], [-2.17, -1.62, 26.74], [-6.08, 0.46, 37.75], [-8.03, 1.49, 37.96], [-7.06, -1.62, 35.62], [-6.08, 0.45, 35.69], [-6.08, 0.45, 33.45], [-4.14, -0.58, 33.45], [-7.04, -1.58, 31.18], [-6.08, 0.45, 31.23], [-6.08, 0.5, 28.98], [-7.07, -1.61, 29.0], [-7.18, -1.67, 26.85], [-6.07, 0.46, 26.67], [-7.05, 3.55, 37.75], [-1.21, 0.45, 37.96], [-8.03, 1.48, 35.62], [-7.06, 3.55, 35.69], [-7.06, 3.55, 33.45], [-5.11, 2.52, 33.45], [-8.06, 1.43, 31.19], [-7.06, 3.55, 31.25], [-7.07, 3.47, 29.04], [-8.04, 1.47, 28.99], [-7.92, 1.55, 26.81], [-7.05, 3.53, 26.79], [-4.13, -5.74, 37.75], [-6.08, -4.71, 37.96], [-1.21, 0.45, 35.62], [-4.14, -5.75, 35.69], [-4.14, -5.75, 33.45], [-9.98, -2.65, 33.45], [-1.19, 0.49, 31.18], [-4.14, -5.75, 31.23], [-4.14, -5.68, 28.99], [-1.22, 0.45, 28.99], [-1.24, 0.47, 26.82], [-4.15, -5.76, 26.68], [-3.16, 1.49, 37.75], [-5.11, 2.52, 37.96], [-4.14, -0.58, 35.62], [-3.16, 1.49, 35.69], [-3.16, 1.48, 33.45], [-1.22, 0.45, 33.45], [-4.11, -0.53, 31.17], [-3.16, 1.48, 31.24], [-3.14, 1.55, 29.01], [-4.14, -0.58, 28.97], [-4.18, -0.56, 26.81], [-3.14, 1.48, 26.77], [-8.03, -3.68, 37.75], [-9.97, -2.65, 37.96], [-5.11, 2.52, 35.62], [-8.03, -3.68, 35.69], [-8.03, -3.68, 33.45], [-6.08, -4.72, 33.45], [-5.13, 2.48, 31.21], [-8.03, -3.67, 31.26], [-8.04, -3.74, 29.06], [-5.1, 2.51, 29.03], [-5.02, 2.56, 26.86], [-8.03, -3.68, 26.86], [-9.0, -0.58, 37.75], [-3.16, -3.68, 37.96], [-9.98, -2.65, 35.62], [-9.01, -0.58, 35.69], [-9.01, -0.58, 33.45], [-7.06, -1.62, 33.45], [-9.97, -2.58, 31.19], [-9.01, -0.58, 31.22], [-9.02, -0.52, 28.97], [-9.99, -2.66, 29.02], [-10.04, -2.8, 26.87], [-9.05, -0.62, 26.71], [-5.11, -2.64, 37.75], [-7.05, -1.61, 37.96], [-6.08, -4.72, 35.62], [-5.11, -2.65, 35.69], [-5.11, -2.65, 33.45], [-3.16, -3.68, 33.45], [-6.09, -4.77, 31.2], [-5.11, -2.64, 31.22], [-5.12, -2.7, 28.98], [-6.08, -4.7, 29.01], [-6.07, -4.64, 26.82], [-5.14, -2.6, 26.67]], "largest_force_eV_per_A": 0.077}, "notes_on_the_results": {"known_limit": "Against measurements of liquid metals on crystals with a gap, this method's works of separation did worse than predicting no change. They are those of ideal, clean faces, and can be many times the measured ones, above all on diamond, SiC and nitrides. ", "warnings": ["The Fermi level has reached r²SCAN's own conduction band, whose carriers hold it back, so the barriers are less sure. The edges are read just behind the relaxed atoms.", "The crystals have begun to react or mix, and the values include that. These atoms have lost at least half of their shortest bonds to their own crystal, and are bonded to the other: 1 O of PbTiO₃ (from Ti to Ta)."]}, "run_times": ["structure search with the learned potential PET-MAD and D3 (221 atoms): 772 s on 16 vCPUs (AMD EPYC).", "r²SCAN+rVV10 potentials and edges of a bulk crystal in our DFT code (5 atoms): 4 s on 16 vCPUs (AMD EPYC).", "HSE06 band edges of a bulk crystal in our DFT code (5 atoms): 10 s on 16 vCPUs (AMD EPYC).", "r²SCAN+rVV10 relaxation of a slab in our DFT code, 5 runs (96 to 221 atoms): 39 to 1,336 s each on 16 vCPUs (AMD EPYC, Intel Xeon).", "r²SCAN+rVV10 single point of a slab in our DFT code, 2 runs (221 atoms): 345 to 350 s each on 60 vCPUs (Intel Xeon).", "r²SCAN+rVV10 single point of a slab in our DFT code, 3 runs (96 to 125 atoms): 45 to 187 s each on 16 vCPUs (AMD EPYC)."]}